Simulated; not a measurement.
{"material": "amorphous Si₅₄Sr₃₇Y₉ oxynitride with 39% N", "family": "silicate, aluminate and oxynitride glasses", "design": {"Al": 0, "Mg": 0, "Sr": 37, "La": 0, "Y": 9, "Sc": 0, "Ta": 0, "Ti": 0, "nitrogen": 39}, "nominal_atomic_percent": {"Si": 23.21, "Sr": 15.9, "Y": 3.87, "O": 34.78, "N": 22.24}, "method": "One small cell of this glass, which a learned potential quenched from the melt. r²SCAN in the DFT code relaxed the atoms without spin, in a cell whose volume the potential had set, and HSE06 was run on the result. A gap lies between a cell's highest filled and lowest empty levels at Γ, so tail and defect states count. The formation energy is from the elements' crystals and O₂ and N₂ molecules, with no correction. The quench is many orders of magnitude faster than any real melt's, and the glass has no hydrogen or pores, so a deposited film may be denser or lighter. This composition may crystallise, unmix or lose nitrogen when it is really melted.", "check_against_measurements": "None of these values has been checked against measurements.", "atoms_in_the_cell": {"N": 19, "O": 28, "Si": 19, "Sr": 14, "Y": 3}, "shows_crystalline_order": false, "formation_energy_ev_per_atom": -2.353, "r2scan_gap_ev": 2.345, "hse06_gap_ev": 3.136, "relaxation": {"converged": true, "steps": 7, "energy_change_ev": -0.222, "largest_force_left_ev_per_angstrom": 0.059}, "structure_from_the_learned_potential": {"cubic_cell_side_angstrom": 10.651, "positions_angstrom": {"N": [[6.684, 10.383, 1.826], [10.38, 4.563, 6.442], [3.846, 7.513, 4.636], [7.186, 7.568, 0.561], [7.889, 3.99, 5.453], [9.14, 9.801, 0.902], [6.215, 6.422, 5.925], [0.653, 9.88, 6.956], [6.306, 4.369, 7.868], [9.452, 6.065, 4.155], [4.775, 7.217, 1.993], [8.096, 2.126, 7.709], [10.619, 7.541, 2.022], [4.692, 7.156, 9.884], [0.17, 7.26, 6.873], [10.633, 3.543, 4.04], [1.22, 2.021, 6.63], [8.168, 8.386, 3.123], [6.063, 2.494, 9.866]], "O": [[3.947, 1.632, 6.333], [0.53, 4.838, 1.633], [4.577, 0.494, 3.497], [6.952, 1.304, 5.34], [1.268, 1.14, 4.085], [1.317, 9.569, 0.71], [4.592, 4.993, 3.48], [10.269, 8.083, 9.877], [2.313, 6.146, 2.938], [0.258, 1.197, 8.958], [4.086, 0.066, 0.857], [3.667, 3.526, 0.272], [8.502, 3.642, 9.704], [10.64, 2.232, 1.611], [8.36, 6.013, 7.503], [5.905, 4.94, 0.625], [3.702, 6.521, 7.179], [2.0, 6.823, 0.424], [2.802, 3.622, 5.161], [2.93, 3.659, 7.896], [5.479, 2.296, 1.828], [9.521, 1.627, 5.376], [8.673, 3.99, 2.071], [2.62, 0.277, 8.506], [5.104, 8.828, 6.68], [8.665, 9.048, 6.706], [10.414, 8.678, 4.59], [10.6, 5.362, 8.876]], "Si": [[10.215, 3.626, 2.35], [7.193, 3.193, 8.77], [8.076, 2.234, 6.012], [1.22, 0.597, 7.71], [4.722, 7.283, 6.084], [9.615, 7.591, 3.514], [10.503, 8.769, 0.687], [1.195, 6.372, 1.727], [7.689, 8.982, 1.55], [5.266, 3.319, 0.472], [7.128, 5.184, 6.62], [0.434, 2.14, 5.051], [10.232, 8.731, 6.297], [10.044, 5.912, 7.429], [3.987, 6.502, 3.293], [9.551, 4.622, 4.975], [2.797, 2.776, 6.55], [5.664, 6.733, 0.587], [5.21, 0.512, 1.988]], "Sr": [[2.623, 3.556, 2.734], [1.709, 7.854, 8.648], [5.261, 2.774, 4.555], [1.975, 1.243, 0.113], [9.994, 0.06, 3.124], [8.044, 1.829, 0.895], [9.074, 5.801, 0.09], [6.642, 9.592, 4.741], [4.968, 0.731, 8.249], [7.033, 5.847, 3.285], [9.201, 10.178, 8.827], [2.945, 10.156, 5.1], [1.867, 5.873, 5.514], [6.752, 7.764, 8.292]], "Y": [[3.471, 8.524, 0.707], [10.226, 3.205, 8.267], [4.304, 5.07, 8.831]]}}, "structure_relaxed_by_dft": {"cubic_cell_side_angstrom": 10.651, "positions_angstrom": {"N": [[6.701, 10.358, 1.879], [10.407, 4.552, 6.455], [3.876, 7.541, 4.629], [7.222, 7.522, 0.621], [7.908, 3.992, 5.463], [9.157, 9.814, 0.945], [6.217, 6.442, 5.943], [0.6, 9.885, 7.035], [6.326, 4.408, 7.887], [9.49, 6.07, 4.19], [4.782, 7.25, 1.969], [8.037, 2.105, 7.706], [10.627, 7.572, 2.048], [4.754, 7.216, 9.845], [0.191, 7.256, 6.897], [10.599, 3.503, 4.048], [1.265, 1.997, 6.607], [8.17, 8.379, 3.159], [6.047, 2.491, 9.853]], "O": [[3.969, 1.594, 6.281], [0.526, 4.861, 1.67], [4.559, 0.495, 3.456], [7.001, 1.298, 5.224], [1.151, 1.049, 4.081], [1.338, 9.527, 0.618], [4.613, 5.012, 3.454], [10.217, 8.084, 9.903], [2.32, 6.156, 2.963], [0.28, 1.226, 8.97], [4.133, 0.069, 0.822], [3.62, 3.358, 0.405], [8.495, 3.644, 9.691], [10.627, 2.278, 1.579], [8.391, 6.002, 7.478], [5.781, 4.938, 0.533], [3.671, 6.52, 7.161], [1.995, 6.793, 0.433], [2.849, 3.62, 5.144], [3.05, 3.599, 7.875], [5.568, 2.278, 1.82], [9.527, 1.614, 5.459], [8.657, 4.024, 2.072], [2.621, 0.3, 8.506], [5.093, 8.826, 6.685], [8.656, 9.021, 6.769], [10.406, 8.683, 4.636], [10.607, 5.362, 8.879]], "Si": [[10.197, 3.639, 2.352], [7.178, 3.199, 8.769], [8.058, 2.227, 6.007], [1.223, 0.607, 7.722], [4.717, 7.286, 6.093], [9.627, 7.594, 3.545], [10.508, 8.785, 0.696], [1.198, 6.394, 1.757], [7.714, 8.967, 1.568], [5.234, 3.285, 0.471], [7.136, 5.196, 6.616], [0.421, 2.107, 5.058], [10.218, 8.717, 6.337], [10.06, 5.901, 7.427], [4.012, 6.525, 3.277], [9.575, 4.614, 4.986], [2.837, 2.759, 6.517], [5.676, 6.747, 0.56], [5.235, 0.513, 1.962]], "Sr": [[2.63, 3.634, 2.706], [1.66, 7.854, 8.696], [5.277, 2.772, 4.51], [1.957, 1.208, 0.168], [9.731, 0.058, 3.292], [8.063, 1.867, 0.878], [9.085, 5.813, 0.07], [6.486, 9.579, 4.622], [4.921, 0.755, 8.258], [7.073, 5.869, 3.302], [9.23, 10.211, 8.829], [2.898, 10.191, 5.044], [1.867, 5.891, 5.501], [6.839, 7.804, 8.179]], "Y": [[3.502, 8.499, 0.642], [10.229, 3.214, 8.275], [4.343, 5.115, 8.776]]}}, "run_times": ["a learned potential's quench at 7 K/ps in LAMMPS, 4 melts to a run, 4 runs (398 to 400 atoms): 4,088 to 4,334 s each on 4 vCPUs (AMD EPYC).", "a learned potential's quench of 6 small cells in LAMMPS (77 atoms): 294 s on 4 vCPUs (AMD EPYC).", "r²SCAN relaxation, 6 runs (77 to 83 atoms): 40 to 76 s each on 16 vCPUs (Intel Xeon).", "r²SCAN single point, 6 runs (77 to 83 atoms): 10 to 28 s each on 16 vCPUs (Intel Xeon).", "HSE06 single point, 6 runs (77 to 83 atoms): 19 to 35 s each on 16 vCPUs (Intel Xeon)."]}